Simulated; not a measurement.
{"series": "Selective deposition: each precursor on a layer of aniline on bare CoSi₂(111), ending in a Si–Co–Si trilayer", "what_changes": "the precursor", "about": "These values are gathered from the members' own records, and the series may have further members that aren't given here. A pair of members is compared in the methods that have both. The methods disagree on it if two put it in opposite orders, each by more than any stated margin, and it's otherwise too close to tell if one is within that margin. Signs are counted likewise. A percentage is null where the mean size is within the margin. Agreement between methods doesn't show that they're right.", "quantities": [{"quantity": "the whole precursor's adsorption energy on the full layer, in eV", "methods_and_checks": ["Plane-wave PAW DFT on slabs in the DFT code. Learned potentials proposed the structures, r²SCAN+rVV10 converged them, and any other method is a single point on those. Energies have no zero-point terms. Each member has the fastest of its searched reactions, by transition-state theory at 250 °C and 10 Pa, so the sort can change along the series. A product can fall back until its by-product leaves, or until a further step uses it up, which is assumed to take a second. An H atom that splits off an arriving molecule on a metal is assumed not to return. The layer is one packing in a small periodic cell, on an ideal slab, and a missing molecule repeats in every cell. A real layer has a range of gaps, and boundaries and dirt, and can spread aside to make room. A co-reactant can also change it, as by hydrolysing a silane's remaining ligands. So these numbers don't say whether a real film grows. No barrier in a layer has been checked against a measurement. Forty cases on layers were searched again, from another seed and with twice the effort. In r²SCAN+rVV10, 76 bound states moved by 0.06 eV on average (5% of the binding), and three were lower by 0.2 to 0.9 eV. 126 reactions' tops moved by 0.15 eV (13% of their mean distance from the gas's level): 12 were lower by 0.2 to 1.3 eV, and 14 higher by 0.2 to 1.0. So the fastest rate at 250 °C moved over a hundredfold on 17 of 75 faces. Both searches share their potentials and their rules for sites, and can miss the same path. These are calculated steps on ideal slabs, and no forecast of whether or where a film grows, even where the methods agree. A rule that we built on such steps called 22 of 50 published cases of selective deposition rightly (44%), where always saying “no selectivity” gets 25."], "members": [{"member": "HfCl₄ [hafnium tetrachloride]", "r²SCAN+rVV10": -0.7, "rev-vdW-DF2": -0.51, "optB88-vdW": -0.74}, {"member": "MoCl₅ [molybdenum pentachloride]", "note": "It's held by a transfer of charge, with no bond, and so this depends on its coverage.", "r²SCAN+rVV10": -1.17, "rev-vdW-DF2": -0.98, "optB88-vdW": -1.24}]}, {"quantity": "the energy of the fastest reaction's top on the full layer, from the reactants, in eV", "methods_and_checks": ["Plane-wave PAW DFT on slabs in the DFT code. Learned potentials proposed the structures, r²SCAN+rVV10 converged them, and any other method is a single point on those. Energies have no zero-point terms. Each member has the fastest of its searched reactions, by transition-state theory at 250 °C and 10 Pa, so the sort can change along the series. A product can fall back until its by-product leaves, or until a further step uses it up, which is assumed to take a second. An H atom that splits off an arriving molecule on a metal is assumed not to return. The layer is one packing in a small periodic cell, on an ideal slab, and a missing molecule repeats in every cell. A real layer has a range of gaps, and boundaries and dirt, and can spread aside to make room. A co-reactant can also change it, as by hydrolysing a silane's remaining ligands. So these numbers don't say whether a real film grows. No barrier in a layer has been checked against a measurement. Forty cases on layers were searched again, from another seed and with twice the effort. In r²SCAN+rVV10, 76 bound states moved by 0.06 eV on average (5% of the binding), and three were lower by 0.2 to 0.9 eV. 126 reactions' tops moved by 0.15 eV (13% of their mean distance from the gas's level): 12 were lower by 0.2 to 1.3 eV, and 14 higher by 0.2 to 1.0. So the fastest rate at 250 °C moved over a hundredfold on 17 of 75 faces. Both searches share their potentials and their rules for sites, and can miss the same path. These are calculated steps on ideal slabs, and no forecast of whether or where a film grows, even where the methods agree. A rule that we built on such steps called 22 of 50 published cases of selective deposition rightly (44%), where always saying “no selectivity” gets 25."], "members": [{"member": "HfCl₄ [hafnium tetrachloride]", "note": "[C₆H₅N]H* + HfCl₄ → [C₆H₅N]HfCl₃* + HCl, where the inhibitor's group is in square brackets. Its top is a constrained structure, and no saddle. The path was still rising at its top, so the true one may be higher, unless that rise was only the springs' strain. Somewhere on its path other bonds changed too, or an inhibitor was pushed up.", "r²SCAN+rVV10": 1.14, "rev-vdW-DF2": 1.1, "optB88-vdW": 0.83}, {"member": "MoCl₅ [molybdenum pentachloride]", "note": "MoCl₅ → MoCl₄* + Cl*.", "r²SCAN+rVV10": -0.87, "optB88-vdW": -0.59}]}, {"quantity": "the whole precursor's adsorption energy on the layer with one molecule missing, in eV", "methods_and_checks": ["Plane-wave PAW DFT on slabs in the DFT code. Learned potentials proposed the structures, r²SCAN+rVV10 converged them, and any other method is a single point on those. Energies have no zero-point terms. Each member has the fastest of its searched reactions, by transition-state theory at 250 °C and 10 Pa, so the sort can change along the series. A product can fall back until its by-product leaves, or until a further step uses it up, which is assumed to take a second. An H atom that splits off an arriving molecule on a metal is assumed not to return. The layer is one packing in a small periodic cell, on an ideal slab, and a missing molecule repeats in every cell. A real layer has a range of gaps, and boundaries and dirt, and can spread aside to make room. A co-reactant can also change it, as by hydrolysing a silane's remaining ligands. So these numbers don't say whether a real film grows. No barrier in a layer has been checked against a measurement. Forty cases on layers were searched again, from another seed and with twice the effort. In r²SCAN+rVV10, 76 bound states moved by 0.06 eV on average (5% of the binding), and three were lower by 0.2 to 0.9 eV. 126 reactions' tops moved by 0.15 eV (13% of their mean distance from the gas's level): 12 were lower by 0.2 to 1.3 eV, and 14 higher by 0.2 to 1.0. So the fastest rate at 250 °C moved over a hundredfold on 17 of 75 faces. Both searches share their potentials and their rules for sites, and can miss the same path. These are calculated steps on ideal slabs, and no forecast of whether or where a film grows, even where the methods agree. A rule that we built on such steps called 22 of 50 published cases of selective deposition rightly (44%), where always saying “no selectivity” gets 25."], "members": [{"member": "HfCl₄ [hafnium tetrachloride]", "r²SCAN+rVV10": -1.32, "rev-vdW-DF2": -1.03, "optB88-vdW": -1.19}, {"member": "MoCl₅ [molybdenum pentachloride]", "r²SCAN+rVV10": -2.53, "rev-vdW-DF2": -1.8, "optB88-vdW": -2.04}]}, {"quantity": "the energy of the fastest reaction's top on the layer with one molecule missing, from the reactants, in eV", "methods_and_checks": ["Plane-wave PAW DFT on slabs in the DFT code. Learned potentials proposed the structures, r²SCAN+rVV10 converged them, and any other method is a single point on those. Energies have no zero-point terms. Each member has the fastest of its searched reactions, by transition-state theory at 250 °C and 10 Pa, so the sort can change along the series. A product can fall back until its by-product leaves, or until a further step uses it up, which is assumed to take a second. An H atom that splits off an arriving molecule on a metal is assumed not to return. The layer is one packing in a small periodic cell, on an ideal slab, and a missing molecule repeats in every cell. A real layer has a range of gaps, and boundaries and dirt, and can spread aside to make room. A co-reactant can also change it, as by hydrolysing a silane's remaining ligands. So these numbers don't say whether a real film grows. No barrier in a layer has been checked against a measurement. Forty cases on layers were searched again, from another seed and with twice the effort. In r²SCAN+rVV10, 76 bound states moved by 0.06 eV on average (5% of the binding), and three were lower by 0.2 to 0.9 eV. 126 reactions' tops moved by 0.15 eV (13% of their mean distance from the gas's level): 12 were lower by 0.2 to 1.3 eV, and 14 higher by 0.2 to 1.0. So the fastest rate at 250 °C moved over a hundredfold on 17 of 75 faces. Both searches share their potentials and their rules for sites, and can miss the same path. These are calculated steps on ideal slabs, and no forecast of whether or where a film grows, even where the methods agree. A rule that we built on such steps called 22 of 50 published cases of selective deposition rightly (44%), where always saying “no selectivity” gets 25."], "members": [{"member": "HfCl₄ [hafnium tetrachloride]", "note": "HfCl₄ → HfCl₃* + Cl*.", "r²SCAN+rVV10": -1.07, "rev-vdW-DF2": -0.87, "optB88-vdW": -1.04}, {"member": "MoCl₅ [molybdenum pentachloride]", "note": "MoCl₅ → MoCl₄* + Cl*. Its top is a constrained structure, and no saddle. Somewhere on its path other bonds changed too, or an inhibitor was pushed up.", "r²SCAN+rVV10": -1.89, "rev-vdW-DF2": -1.28, "optB88-vdW": -1.4}]}]}